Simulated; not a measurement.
{"formula": "P2TeSe6", "space_group": "R3", "property": "orbital make-up of the electronic states", "method": {"name": "r²SCAN+rVV10, with Löwdin's projections of the states", "program": "our DFT code", "known_error": "In our tests on 61 crystals, our DFT code and VASP agreed within 0.05 eV on a centre and 1 point on a share nine times in ten, but another choice of orbitals often changes a share by 10 to 60% of itself, and typically moves a centre by 0.1 eV, or by 0.3 for an early metal's d and 0.7 for a metal's p."}, "notes": ["Our DFT code projects the states on free atoms' orbitals, made orthogonal by Löwdin's method, and our own script averages over energy, so counts and shares are approximate.", "A shell's centre is the mean energy of the middle 80% of its filled states, over all its element's atoms, and its marks are the means around their 10% and 90% points. Its count includes its share of the bonds, so a formally empty shell has one too.", "Energies are from the valence-band top, and states are counted down to −17 eV. A shell may have gaps between its marks, so its centre is a mean and needn't be a level. Weight in a distant band can pull a mark far out, and the centre too.", "The shares of the highest filled and the lowest empty state are means over any states that are degenerate with them. Those within 0.3 eV can differ, since a flatter band nearby can outweigh that state.", "The rest of the states lies in shells that aren't named, such as most elements' outer s, or in no orbital, as between the atoms.", "These states are calculated without spin–orbit coupling, which would split Se 4p and Te 5p.", "The remaining notes are on the crystal's structure and ground state.", "The gap in r²SCAN+rVV10 is typically 20 to 30% too narrow, by our tests.", "With spin–orbit coupling a gap in r²SCAN+rVV10 is usually too narrow, so it needn't be nearer the real one than the gap without."], "values": {"filled_shells": {"P 3p": {"electrons_per_atom": 3.0, "centre_eV": null, "lower_mark_eV": null, "upper_mark_eV": -2.8}, "Te 5s": {"electrons_per_atom": 2.0, "centre_eV": -11.41, "lower_mark_eV": -14.3, "upper_mark_eV": -3.2}, "Te 5p": {"electrons_per_atom": 3.2, "centre_eV": null, "lower_mark_eV": null, "upper_mark_eV": -2.8}, "Se 4p": {"electrons_per_atom": 4.3, "centre_eV": -2.42, "lower_mark_eV": -6.2, "upper_mark_eV": -0.5}}, "shares_within_0.3_eV_of_the_valence_band_top_percent": {"Se 4p": 88, "Te 5s": 7, "P 3p": 1, "Te 5p": 1, "the rest": 3}, "shares_within_0.3_eV_of_the_conduction_band_bottom_percent": {"Se 4p": 46, "Te 5p": 35, "P 3p": 10, "the rest": 10}, "shares_of_the_highest_filled_state_percent": {"Se 4p": 85, "Te 5s": 9, "P 3p": 1, "the rest": 5}, "shares_of_the_lowest_empty_state_percent": {"Se 4p": 42, "Te 5p": 37, "P 3p": 12, "the rest": 10}}, "structure": {"cell": {"a": 6.466, "c": 20.009}, "sites": [["P", "3a", 0, 0, 0], ["P", "3a", 0, 0, 0.112], ["Te", "3a", 0, 0, 0.3881], ["Se", "9b", 0.0106, 0.6709, 0.8098], ["Se", "9b", 0.0183, 0.3342, 0.6357]], "relaxed_in": "r²SCAN+rVV10", "starting_structure": "a guess, made by putting other elements into another crystal's structure, and relaxing or resizing it with learned potentials"}, "ground_state": {"method": "r²SCAN+rVV10", "program": "our DFT code", "energy_above_hull_meV_per_atom": 0, "magnetic_order": "none"}, "notes_on_the_results": {"notes": ["Part of P 3p lies far down, among the s bands, which pull its lower mark down to −13.4 eV, and can pull its centre too, which comes out at −6.59 eV, so neither is given as a value.", "Part of Te 5p lies far down, among the s bands, which pull its lower mark down to −9.4 eV, and can pull its centre too, which comes out at −4.51 eV, so neither is given as a value."]}, "run_times": {"this_property": ["Our DFT code, r²SCAN+rVV10 single point with density of states (9 atoms, 5×5×5 k-mesh, 11×11×11 k-mesh for the density of states): 43 s on 16 vCPUs (AMD EPYC)."]}}